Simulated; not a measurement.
{"title": "Ordered monolayers of R–PO(OH)₂ (R = octadecyl) on bare Al(111)", "method": "Plane-wave PAW DFT in VASP 6.6.1, at 0 K with no vibrations. rev-vdW-DF2 relaxed the structures, and r²SCAN+rVV10, optB88-vdW and BEEF-vdW are single points on those. The three vdW-DFs use VASP's recommended PAW datasets at 500 eV, and r²SCAN+rVV10 harder ones at 600 eV. The single points have real-space projectors, a dipole correction and on a metal a finer mesh of k-points than the relaxations. Smearing is Gaussian, of 0.15 eV on a metal and otherwise 0.03, and energies are extrapolated to none. At each density, rigid molecules with extended chains were packed from random starts, the learned potential PET-MAD-S with D3 relaxed and varied the best of those, and DFT relaxed the lowest few. The free molecule is the lowest of up to four conformers, with its chain extended. Where a layer seemed to lie too high it had a further start, which was built from a like layer with another tail or on a like face, or came from a longer search on the potential.", "known_errors": "This kind of calculation missed our marks against measured monolayers, each of which was compared at its measured density, or else at the one with the lowest energy per molecule. For 33 layers the change of work function was off by 0.5 to 0.6 eV (69 to 87%, by the functional), mostly too negative, which is about as poor as guessing one value. Only 8 of those were measured from a clean face, and there rev-vdW-DF2 was off by 0.4 eV (56%). The tilts of 22 were off by 23° (109%), mostly too large. The thicknesses of 13 were off by 18%, and the densities of 18 by 19%, both mostly too small. The energies are unchecked. A second, harder search of 55 random layers found a packing over 0.1 eV lower for 3 of them, by up to 0.3 eV (16%). It moved their changes of work function, which depend strongly on the packing, by about 0.14 eV (12%) on average, and by up to 1.6 eV. Finer k-points moved 16 layers' energies by at most 0.02 eV (0.3% on average). The layer is a perfect crystal with at most three molecules in its cell, on a flat face. So small a cell can space the heads unevenly, which overstates a layer's crowding. A real layer has disordered chains, domains and pinholes, and may rebuild the face, as thiolates do on Cu, Ag and Au by binding adatoms. The search started from the stated form of the head, with acidic protons free to move, so another form may be lower. No barrier to forming the layer, or to its falling apart, was calculated. The energies leave out the entropy that a gas loses on binding, and any solvent, so they don't by themselves say which density forms. ", "face": {"name": "bare Al(111)", "made": "The slab was cut from the bulk crystal, with 4 atomic layers. The lowest 2 are held at the bulk's places. It keeps the lattice constants of r²SCAN+rVV10, and was relaxed again in each layer's own cell.", "known_error": "This slab is thin: in single points with six more planes, three layers bound 0.05 to 0.14 eV (3 to 4%) more weakly, and their changes of work function were up to 0.1 eV (8%) more negative."}, "molecule": {"formula": "C₁₈H₃₉O₃P", "smiles": "OP(=O)(O)CCCCCCCCCCCCCCCCCC", "R": "octadecyl"}, "equation": "R–PO(OH)₂ → RPO₃* + H₂", "notation": "* marks what is on the face, and a negative energy is downhill from the clean face and the gas. A tilt is from the face's normal, and the thickness runs from the clean face's highest atom to each molecule's highest, both other than H, and is averaged over the cell's molecules. The change of work function is that of the vacuum level over the face, against that under the slab.", "layers": [{"molecules_per_nm²": 4.84, "area_per_molecule_Å²": 20.7, "molecules_in_the_cell": 1, "k_points": "10×10", "energy_of_the_equation_per_molecule_eV": {"rev-vdW-DF2": -5.25, "r²SCAN+rVV10": -5.41, "optB88-vdW": -6.33, "BEEF-vdW": -4.73}, "energy_per_area_in_rev-vdW-DF2_eV_per_nm²": -25.4, "change_of_work_function_eV": {"rev-vdW-DF2": -1.8, "r²SCAN+rVV10": -1.88, "optB88-vdW": -1.75, "BEEF-vdW": -1.74}, "work_function_of_the_clean_slab_eV": {"rev-vdW-DF2": 4.32, "r²SCAN+rVV10": 4.21, "optB88-vdW": 4.26, "BEEF-vdW": 4.32}, "tilt_of_each_tail_degrees": [34], "thickness_Å": 23.2, "gauche_bonds_within_the_cell's_tails": 0, "each_molecule's_bonds_to_the_face_Å": ["O–Al 1.79, O–Al 1.80, O–Al 1.81"], "packings_relaxed_with_the_potential": 70, "doubts": ["Some of these results are doubtful; see the notes after them."], "notes_on_the_results": {"doubts": ["The molecules have pulled 1 Al a cell out of the face, so they may go on to etch it."]}}, {"molecules_per_nm²": 4.15, "area_per_molecule_Å²": 24.1, "molecules_in_the_cell": 2, "k_points": "4×9", "energy_of_the_equation_per_molecule_eV": {"rev-vdW-DF2": -5.02, "r²SCAN+rVV10": -5.04, "optB88-vdW": -5.97, "BEEF-vdW": -4.55}, "energy_per_area_in_rev-vdW-DF2_eV_per_nm²": -20.8, "change_of_work_function_eV": {"rev-vdW-DF2": -1.26, "r²SCAN+rVV10": -1.33, "optB88-vdW": -1.2, "BEEF-vdW": -1.16}, "work_function_of_the_clean_slab_eV": {"rev-vdW-DF2": 4.25, "r²SCAN+rVV10": 4.15, "optB88-vdW": 4.21, "BEEF-vdW": 4.27}, "tilt_of_each_tail_degrees": [44, 42], "thickness_Å": 20.3, "gauche_bonds_within_the_cell's_tails": 0, "each_molecule's_bonds_to_the_face_Å": ["O–Al 1.80, O–Al 1.84, O–Al 1.87", "O–Al 1.78, O–Al 1.80, O–Al 1.86"], "packings_relaxed_with_the_potential": 80, "DFT's_other_packings_above_it_eV_per_molecule": [0.35, 0.5], "doubts": ["Some of these results are doubtful; see the notes after them."], "notes_on_the_results": {"doubts": ["The molecules have pulled 1 Al a cell out of the face, so they may go on to etch it."]}}, {"molecules_per_nm²": 3.63, "area_per_molecule_Å²": 27.6, "molecules_in_the_cell": 1, "k_points": "8×8", "energy_of_the_equation_per_molecule_eV": {"rev-vdW-DF2": -4.64, "r²SCAN+rVV10": -4.72, "optB88-vdW": -5.44, "BEEF-vdW": -4.32}, "energy_per_area_in_rev-vdW-DF2_eV_per_nm²": -16.8, "change_of_work_function_eV": {"rev-vdW-DF2": -1.17, "r²SCAN+rVV10": -1.23, "optB88-vdW": -1.1, "BEEF-vdW": -1.04}, "work_function_of_the_clean_slab_eV": {"rev-vdW-DF2": 4.28, "r²SCAN+rVV10": 4.17, "optB88-vdW": 4.22, "BEEF-vdW": 4.29}, "tilt_of_each_tail_degrees": [49], "thickness_Å": 18.3, "gauche_bonds_within_the_cell's_tails": 0, "each_molecule's_bonds_to_the_face_Å": ["O–Al 1.84, O–Al 1.85, O–Al 1.87"], "packings_relaxed_with_the_potential": 80, "DFT's_other_packings_above_it_eV_per_molecule": [0.02, 0.04]}], "between_the_densities": {"molecules_per_nm²_with_the_lowest_energy_per_molecule": {"rev-vdW-DF2": 4.84, "r²SCAN+rVV10": 4.84, "optB88-vdW": 4.84, "BEEF-vdW": 4.84}, "one_density_is_within_0.05_eV_of_the_lowest_in_every_method": true, "energy_of_each_added_molecule_eV": {"from 3.63 to 4.15 per nm²": {"rev-vdW-DF2": -7.7, "r²SCAN+rVV10": -7.3, "optB88-vdW": -9.7, "BEEF-vdW": -6.2}, "from 4.15 to 4.84 per nm²": {"rev-vdW-DF2": -6.7, "r²SCAN+rVV10": -7.7, "optB88-vdW": -8.4, "BEEF-vdW": -5.8}}, "note": "An added molecule's energy is a small difference between two layers, which magnifies their errors several times."}, "structure_of_one_layer": {"molecules_per_nm²": 4.84, "cell_Å": [[-4.23, -2.442, 0.0], [0.0, -4.885, 0.0], [0.0, 0.0, 54.0]], "atoms_Å": ["Al -2.82 -3.26 1.00 held", "Al -1.41 -4.07 3.30 held", "Al -0.01 -0.01 5.71", "Al -2.80 -3.26 7.87", "Al -1.41 -0.81 1.00 held", "Al 0.00 -1.63 3.30 held", "Al -2.82 -4.90 5.68", "Al -3.60 -0.95 10.44", "Al 0.00 -3.26 1.00 held", "Al -2.82 -1.63 3.30 held", "Al -1.41 -2.44 5.66", "Al -0.01 -3.25 7.94", "O -4.68 -4.82 11.46", "P -4.99 -3.33 11.71", "O -6.19 -2.85 10.88", "O -3.75 -2.46 11.41", "C -5.40 -3.22 13.47", "C -4.36 -3.90 14.36", "C -4.84 -4.13 15.80", "C -3.86 -4.99 16.60", "C -4.35 -5.37 17.99", "C -3.38 -6.30 18.72", "C -3.87 -6.75 20.10", "C -2.89 -7.69 20.81", "C -3.37 -8.15 22.18", "C -2.40 -9.09 22.88", "C -2.88 -9.55 24.26", "C -1.90 -10.49 24.96", "C -2.39 -10.95 26.34", "C -1.43 -11.88 27.05", "C -1.92 -12.33 28.43", "C -0.96 -13.25 29.17", "C -1.47 -13.68 30.54", "C -0.50 -14.58 31.30", "H -6.38 -3.73 13.57", "H -5.55 -2.16 13.72", "H -4.10 -4.88 13.92", "H -3.42 -3.31 14.37", "H -5.01 -3.17 16.31", "H -5.82 -4.64 15.77", "H -2.89 -4.47 16.68", "H -3.66 -5.92 16.03", "H -4.52 -4.46 18.60", "H -5.34 -5.87 17.91", "H -2.40 -5.80 18.82", "H -3.20 -7.20 18.10", "H -4.85 -7.24 20.00", "H -4.04 -5.86 20.74", "H -2.71 -8.57 20.17", "H -1.91 -7.19 20.91", "H -4.36 -8.65 22.08", "H -3.55 -7.26 22.82", "H -1.42 -8.59 22.99", "H -2.22 -9.97 22.24", "H -3.86 -10.05 24.15", "H -3.06 -8.67 24.90", "H -0.92 -9.99 25.07", "H -1.72 -11.38 24.32", "H -3.37 -11.45 26.23", "H -2.58 -10.06 26.97", "H -0.44 -11.39 27.16", "H -1.24 -12.78 26.42", "H -2.12 -11.43 29.05", "H -2.90 -12.83 28.32", "H 0.02 -12.75 29.28", "H -0.77 -14.15 28.55", "H -1.68 -12.77 31.15", "H -2.45 -14.19 30.42", "H -0.91 -14.88 32.28", "H -0.29 -15.50 30.72", "H 0.46 -14.07 31.48"]}, "run_times": ["rev-vdW-DF2 relaxation of a molecule in VASP, with the learned potential PET-MAD-S choosing the steps, 3 runs (61 atoms): 573 to 789 s each on 32 vCPUs (AMD EPYC).", "single points of a molecule in VASP, in rev-vdW-DF2, optB88-vdW, BEEF-vdW (61 atoms): 480 s on 32 vCPUs (AMD EPYC).", "single points of a molecule in VASP, in r²SCAN+rVV10 (61 atoms): 666 s on 32 vCPUs (Intel Xeon).", "rev-vdW-DF2 relaxation of a molecule in VASP, with the learned potential PET-MAD-S choosing the steps (2 atoms): 160 s on 8 vCPUs (AMD EPYC).", "single points of a molecule in VASP, in rev-vdW-DF2, optB88-vdW, BEEF-vdW (2 atoms): 206 s on 8 vCPUs (AMD EPYC).", "single points of a molecule in VASP, in r²SCAN+rVV10 (2 atoms): 183 s on 8 vCPUs (AMD EPYC).", "search over packings with the learned potential PET-MAD-S and D3, 3 runs (71 to 75 atoms): 231 to 295 s each on 16 vCPUs (Intel Xeon).", "rev-vdW-DF2 relaxation in VASP, with the learned potential PET-MAD-S choosing the steps, 9 runs (71 to 146 atoms): 1,268 to 4,540 s each on 32 vCPUs (AMD EPYC, Intel Xeon).", "rev-vdW-DF2 relaxation in VASP, with the learned potential PET-MAD-S choosing the steps, 8 runs (12 to 28 atoms): 538 to 7,049 s each on 16 vCPUs (AMD EPYC).", "single points in VASP, in rev-vdW-DF2, optB88-vdW, BEEF-vdW, 4 runs (71 to 146 atoms): 1,244 to 4,001 s each on 32 vCPUs (AMD EPYC, Intel Xeon).", "single points in VASP, in r²SCAN+rVV10, 6 runs (12 to 146 atoms): 1,015 to 6,042 s each on 32 vCPUs (AMD EPYC, Intel Xeon).", "single points in VASP, in rev-vdW-DF2, with spin, 3 runs (71 to 146 atoms): 570 to 1,017 s each on 32 vCPUs (AMD EPYC, Intel Xeon).", "single points in VASP, in rev-vdW-DF2, optB88-vdW, BEEF-vdW, 4 runs (12 to 28 atoms): 571 to 1,246 s each on 16 vCPUs (AMD EPYC).", "search over packings with the learned potential PET-MAD-S and D3, 2 runs (146 atoms): 639 to 669 s each on 32 vCPUs (AMD EPYC, Intel Xeon)."]}